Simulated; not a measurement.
{"property": "nucleation of a metal on a surface: a small cluster, flat against heaped", "metal": "Pt", "atoms": 6, "substrate": "Ru(0001)", "series": ["Pt clusters on Ru(0001), by the number of atoms", "Clusters of 6 atoms on Ru(0001), by the metal", "Clusters of 6 Pt atoms, by the substrate"], "slab": "The slab was cut from the bulk crystal, and its lowest 32 atoms are held. Its cell has 64 atoms.", "method": "Plane-wave PAW DFT, with a dipole correction, a 3×3 k-mesh and 0.15 eV of Gaussian smearing, from which the energies are extrapolated to none. r²SCAN+rVV10 (cutoff 570 eV) chose the structures. RPBE (420 eV) and PBEsol (420 eV) relaxed those again wherever they give a value, with no wider search. Each of these has its own lattice constant, with r²SCAN+rVV10's c/a. In the DFT code each final energy had a search for lower electronic states with collinear spins, which doesn't try every magnetic order. There is no spin–orbit, zero-point or thermal term, and no vibrations were calculated. The free atom is in each method's lowest state, which needn't be the real atom's.", "search": "The learned potentials PET-MAD-S v1.6.0 and PET-OMat-S v1.0.0 (with D3) relaxed 200 random, grown and altered starts, and any that split or came within 4.3 Å of its periodic image was dropped. r²SCAN+rVV10 at 450 eV on a 2×2 k-mesh shifted off Γ began to relax 19 of their low structures, and went on with 4, of which 2 had the full settings. A potential also chose some of the relaxations' steps, but every structure here ends on DFT's own forces (at most 0.06 eV/Å, or 0.08 in the other relaxed methods).", "definitions": "A cluster is heaped if an atom sits on top of others, or stands over 1.2 Å above one and clearly further from the slab, so an upright one counts. Any other is called flat, and can be tilted, puckered or even three-dimensional. Either may be a saddle. One under which a bond of the slab has parted counts apart, as reacted. Reactions, alloying and defects weren't searched for. But for their difference, the energies are of the lower of flat and heaped, and a positive binding is a gain.", "known_errors": "This method missed our own marks against measurements. In r²SCAN+rVV10, dimers' binding on metals had a median error of 47% (0.09 eV; always guessing the measured median gives 34%), too strong in 6 of 14, with the right sign in 10 of 11 changes over 0.1 eV. Lone atoms' binding, nearly all on metals, had a median error of 26% (0.53 eV; always guessing the measured median gives 15%), too strong in 21 of 26, with the right sign in 48 of 62 changes over 0.1 eV. Whether the flat cluster of six is the lower gave the observed wetting in 50 of 59 pairs, and wrongly said 'wets' in 9 and 'does not wet' in 0, while guessing that metals alone are wetted gets 50. No nitride, silica or passivated face was among these. A search of twice the effort from another seed, on 25 random pairs of this sort, ended over 0.1 eV lower for 8 of 129 structures and as much higher for 1 (by at most 1.2 eV, or 11% of that one's binding against free atoms). It found 6 forms that the first hadn't, and missed 3. With a denser mesh (and a metal one layer thicker) or a wider sheet, the binding per atom of 12 clusters of four against free atoms moved by at most 0.09 eV (2%). Heaped less flat moved by at most 0.11 eV (10% of its mean size), but for one case whose new search missed the lowest heap, by 2.0 eV.", "doubts": ["Some of these results are doubtful; see the notes after them."], "energies_eV": {"heaped less flat, for the whole cluster (positive if flat is lower)": {"r²SCAN+rVV10": 1.5, "RPBE": 1.32, "PBEsol": 1.5}, "binding per atom, against lone adatoms": {"r²SCAN+rVV10": 0.45, "RPBE": 0.28, "PBEsol": 0.5}, "binding of the last atom, against a lone adatom": {"r²SCAN+rVV10": 0.94, "RPBE": 0.68, "PBEsol": 0.99}, "energy per atom over the bulk metal": {"r²SCAN+rVV10": 0.08, "RPBE": -0.09, "PBEsol": 0.08}, "binding per atom, against free atoms": {"r²SCAN+rVV10": 6.03, "RPBE": 4.92, "PBEsol": 6.33}, "binding against two clusters, of 4 and 2 atoms": {"r²SCAN+rVV10": 1.32, "RPBE": 0.88, "PBEsol": 1.43}, "binding against two clusters, of 3 and 3 atoms": {"r²SCAN+rVV10": 0.98, "RPBE": 0.51, "PBEsol": 1.14}}, "agreement_on_the_sign": {"heaped less flat, for the whole cluster (positive if flat is lower)": "all 3 methods agree", "binding per atom, against lone adatoms": "all 3 methods agree"}, "structures_in_r²SCAN+rVV10": {"surface_cell_ang": [[10.79, 0.0], [5.39, 9.34]], "flat": {"shape": "planar", "raised_atoms": 0, "distances_between_neighbours_ang": [2.66, 2.66, 2.66, 2.66, 2.66, 2.66, 2.75, 2.75, 2.76], "each_atom's_nearest_in_the_slab_ang": ["Ru 2.65, Ru 2.65, Ru 2.67", "Ru 2.65, Ru 2.65, Ru 2.67", "Ru 2.57, Ru 2.57, Ru 2.61", "Ru 2.57, Ru 2.57, Ru 2.61", "Ru 2.65, Ru 2.65, Ru 2.67", "Ru 2.57, Ru 2.57, Ru 2.61"], "heights_over_the_clean_slab's_highest_atom_but_H_ang": [2.16, 2.16, 2.04, 2.04, 2.16, 2.04], "largest_move_of_a_slab_atom_but_H_ang": 0.08, "bader_charge_e": -1.62, "atoms'_Hirshfeld_moments_muB": [0.0, 0.0, 0.0, 0.0, 0.0, 0.0], "moment_of_the_cell_muB": 0.0, "work_function_eV": 4.96, "binding_within_the_cluster_lifted_off_and_frozen_eV": 18.06, "binding_of_that_frozen_cluster_to_the_slab_eV": 18.1, "distance_to_its_periodic_image_ang": 5.5, "atoms_from_its_middle_ang": ["Pt 0.00 -1.59 0.06", "Pt 1.38 0.80 0.06", "Pt 2.66 -1.53 -0.06", "Pt 0.00 3.07 -0.06", "Pt -1.38 0.80 0.06", "Pt -2.66 -1.53 -0.06"], "nearest_slab_atoms_ang": ["Ru -1.32 -2.40 -2.08", "Ru 1.33 -2.40 -2.08", "Ru 1.42 2.35 -2.08", "Ru -1.42 2.35 -2.08", "Ru -2.74 0.05 -2.08", "Ru 2.74 0.05 -2.08", "Ru -4.11 -2.37 -2.06", "Ru 0.00 4.74 -2.06", "Ru 4.11 -2.37 -2.06", "Ru 0.00 0.00 -2.08"]}, "heaped": {"shape": "three-dimensional", "raised_atoms": 1, "distances_between_neighbours_ang": [2.58, 2.62, 2.62, 2.65, 2.65, 2.66, 2.83, 2.83, 2.85, 2.85], "each_atom's_nearest_in_the_slab_ang": ["Ru 2.50, Ru 2.63, Ru 2.71", "Ru 3.59", "Ru 2.57, Ru 2.60, Ru 2.60", "Ru 2.58, Ru 2.60, Ru 2.60", "Ru 2.57, Ru 2.60, Ru 2.60", "Ru 2.50, Ru 2.63, Ru 2.71"], "heights_over_the_clean_slab's_highest_atom_but_H_ang": [2.07, 3.43, 2.05, 2.09, 2.05, 2.07], "largest_move_of_a_slab_atom_but_H_ang": 0.09, "bader_charge_e": -1.49, "atoms'_Hirshfeld_moments_muB": [0.0, 0.0, 0.0, 0.0, 0.0, 0.0], "moment_of_the_cell_muB": 0.0, "work_function_eV": 5.17, "binding_within_the_cluster_lifted_off_and_frozen_eV": 17.91, "binding_of_that_frozen_cluster_to_the_slab_eV": 16.74, "distance_to_its_periodic_image_ang": 6.0, "atoms_from_its_middle_ang": ["Pt -0.63 2.40 -0.22", "Pt 0.01 0.01 1.14", "Pt -0.87 -2.04 -0.24", "Pt 1.91 1.10 -0.21", "Pt -2.20 0.27 -0.24", "Pt 1.77 -1.74 -0.22"], "nearest_slab_atoms_ang": ["Ru 0.60 1.83 -2.33", "Ru 1.88 -0.39 -2.33", "Ru -3.60 -0.50 -2.25", "Ru -2.23 -2.87 -2.25", "Ru 3.23 1.87 -2.29", "Ru -0.83 -0.48 -2.32", "Ru 0.54 -2.86 -2.26", "Ru -2.21 1.90 -2.26", "Ru -0.83 4.23 -2.22", "Ru 3.24 -2.83 -2.22"]}}, "lone_adatom": {"binding_against_the_free_atom_eV": {"r²SCAN+rVV10": 5.58, "RPBE": 4.64, "PBEsol": 5.83}, "in_r²SCAN+rVV10": {"each_atom's_nearest_in_the_slab_ang": ["Ru 2.52, Ru 2.52, Ru 2.52"], "heights_over_the_clean_slab's_highest_atom_but_H_ang": [1.93], "largest_move_of_a_slab_atom_but_H_ang": 0.11, "bader_charge_e": -0.4, "atoms'_Hirshfeld_moments_muB": [0.0], "moment_of_the_cell_muB": 0.0, "work_function_eV": 4.93}}, "free_atom's_unpaired_electrons": {"r²SCAN+rVV10": 2.0, "RPBE": 2.0, "PBEsol": 2.0}, "bulk_metal_cohesive_energy_eV": {"r²SCAN+rVV10": 6.11, "RPBE": 4.83, "PBEsol": 6.41}, "clean_slab_in_r²SCAN+rVV10": {"work_function_eV": 5.15}, "other_runs": "Those of the lone adatom, the clean slab and the other references are in this pair's record of two atoms, and each smaller cluster's in its own.", "notes_on_the_results": {"doubts": ["With 4, 5 and 6 Pt a learned potential gave a lower structure that came too near its periodic image, such as an endless chain, so a larger cell may hold a lower and longer shape.", "The program questioned the state or energy of the free atom in PBEsol (fractionally_occupied_shell)."]}, "run_times": ["search for a cluster's structures on the learned potential PET-MAD-S v1.6.0 (70 atoms): 537 s on 8 vCPUs (AMD EPYC).", "search for a cluster's structures on the learned potential PET-OMat-S v1.0.0 (70 atoms): 189 s on 8 vCPUs (AMD EPYC).", "r²SCAN+rVV10 points of a first look at a cluster (first steps chosen on PET-MAD-S v1.6.0, corrected to them), in the DFT code, 11 runs (70 atoms): 70 to 267 s each on 8 vCPUs (AMD EPYC, Intel Xeon).", "r²SCAN+rVV10 points of a first look at a cluster (first steps chosen on PET-OMat-S v1.0.0, corrected to them), in the DFT code, 8 runs (70 atoms): 81 to 128 s each on 8 vCPUs (AMD EPYC, Intel Xeon).", "r²SCAN+rVV10 points that relax a cluster (first steps chosen on PET-MAD-S v1.6.0, corrected to them), in the DFT code (70 atoms): 166 s on 8 vCPUs (Intel Xeon).", "r²SCAN+rVV10 points that relax a cluster, with the search for lower states (first steps chosen on PET-OMat-S v1.0.0, corrected to them), in the DFT code (70 atoms): 1,313 s on 16 vCPUs (AMD EPYC).", "r²SCAN+rVV10 points that relax a cluster, with the search for lower states (first steps chosen on PET-MAD-S v1.6.0, corrected to them), in the DFT code (70 atoms): 1,158 s on 16 vCPUs (AMD EPYC).", "RPBE points that relax a cluster, with the search for lower states (first steps chosen on PET-OMat-S v1.0.0, corrected to them), in the DFT code (70 atoms): 222 s on 16 vCPUs (AMD EPYC).", "PBEsol points that relax a cluster, with the search for lower states (first steps chosen on PET-OMat-S v1.0.0, corrected to them), in the DFT code (70 atoms): 479 s on 16 vCPUs (Intel Xeon).", "r²SCAN+rVV10 single points of a cluster lifted off its slab, with the search for lower states, in the DFT code, 2 runs (6 atoms): 114 to 151 s each on 8 vCPUs (AMD EPYC).", "RPBE points that relax a cluster, with the search for lower states (first steps chosen on PET-MAD-S v1.6.0, corrected to them), in the DFT code (70 atoms): 259 s on 16 vCPUs (AMD EPYC).", "PBEsol points that relax a cluster, with the search for lower states (first steps chosen on PET-MAD-S v1.6.0, corrected to them), in the DFT code (70 atoms): 401 s on 16 vCPUs (Intel Xeon)."]}